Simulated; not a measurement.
{"reaction": "MoCl5 + Si(OH)(OSiH3)3 → Mo(OSi(OSiH3)3)Cl4 + HCl", "site": "Si(OH)(OSiH3)3 stands for a lone silanol. The surface is silica.", "what": "Exchange. It breaks Mo–Cl and H–O, and makes Mo–O and H–Cl.", "about": "In area-selective deposition, unwanted growth often starts at a few sites or flaws of the surface that should stay bare. This is one first reaction at such a site, of a precursor, a fragment of one, an inhibitor, a co-reactant or a by-product. The second reactant is a small molecule that stands for one site of a surface, and its other groups only cap the bonds that would go on into the solid. It's free in the gas, so it lacks the solid's stiffness, crowding and neighbouring sites, and a cap that bends round and binds can set a value or a trend. Each molecule is taken as a monomer, though some dimerise, as many of Al's do. The entropies and rates are those of two free molecules, so they don't give a chance of sticking to a surface. The reaction was listed by rule, so the same pair may react faster in another way, and its molecules may never have been made. A complex may be held by a cap, and needn't be the lowest. Formulas show which atoms were joined at the start, and no multiple bonds.", "method": {"program": "PySCF 2.15.1, in Gaussian basis sets with density fitting. Elements beyond Kr have scalar-relativistic core potentials, and lighter ones no relativity.", "search": "The learned potential OrbMol-v2 searched each molecule's shapes, conformers and spins. It sought the path from random guesses with the bonds half made, and by drawing the free molecules together, and followed each saddle down on both sides. Isomers of one complex are taken to interconvert freely.", "structures": "The lowest few forms of each molecule and the lowest path's saddles were relaxed in ωB97X-D3(BJ), in def2-TZVP with def2-SVP on C and H. So were that path's intermediates, and the reactants' complex and the deepest one where the potential binds them by over 34 kJ/mol, in one whole spin. That functional also gave the harmonic vibrations (by finite differences), the dipoles, the Mayer bond orders and the Hirshfeld charges, whose free atoms are spherical, spin-restricted Hartree–Fock ones.", "energies": "Single points on those structures in def2-TZVPD, with no counterpoise correction. ωB97M-V is the main method, and each molecule has the spin that is lowest in it. Open shells are unrestricted, and so is a singlet saddle, pair's complex or molecule with a partly filled d shell, where ωB97X-D3(BJ) finds that lower. Those states were tested for stability only in that functional, from which the others start. The d⁰ molecules of Cr, Ru and Os were tested too, unless a doubt says otherwise, but are taken as open shells only where all four functionals prefer that by 8 kJ/mol or more, since exact exchange favours it. Other singlet molecules are restricted and untested. r²SCAN has no exact exchange, and usually puts barriers too low. Spin–orbit coupling is left out, but for the levels of free O, OH and halogen atoms, which are from separate first-order PBE0 runs in our DFT code.", "thermal_terms": "Ideal gases at 1 bar, of rigid rotors with unscaled harmonic vibrations, each in one conformer. The entropy of modes under about 100 cm⁻¹ is damped by Grimme's formula. All the methods share these terms.", "rates": "Transition-state theory from the free reactants over each saddle, with Eckart's tunnelling. That is in series with their meeting, as hard spheres 5 Å across, and with the products' parting, by detailed balance with such a meeting (or for a single product, with its falling apart at kT/h). They're forward rates, in the limit of high pressure, with any complex in a steady state. An error of 10 kJ/mol changes one eightfold at 300 °C. The shared entropies' error can be tenfold too, and isn't in the spread."}, "known_errors": ["Against measurements on small molecules, ωB97M-V missed three of our five marks. Its reaction enthalpies are off by 7 kJ/mol on average (8%) in 27 cases with no transition metal, which passed, and by 20 (24%) in 14 with one, which missed. Its 16 rates of abstraction are off threefold on average, which passed. Its 12 other rates are off twentyfold, and their changes between like cases by 106%, which missed. The worst are its only two of transition metals: Ti(NMe2)4 with NH3 is ten million times too slow, for no known reason, and Fe(CO)4 with H2, which changes spin, 20,000 times too fast. Its 20 activation energies are off by 7 kJ/mol (42%), which missed. In that order CCSD(T), which lacks that Ti case, is off by 6%, 16%, elevenfold, eightfold and 21%. Four more cases have no calculated rate. Nearly all the rates are of silanes and germanes, and none is of Mo, W, Ru, Rh or Ir, nor of an exchange between centres, a silylation, an addition to an oxo or a transfer of O.", "In 47 random cases with a rate, most of them small, a separate search from other random starts gave one over ten times higher in 1 (2%), by 300,000 times, and over ten times lower in 2.", "DFT refines only the potential's lowest saddle for a stage, unless that fails. ", "No site's model was checked against a measurement on a surface. So a small difference between two sites may be chance."], "molecules": {"MoCl5": {"spin": "doublet", "reacting_bonds": ["Mo–Cl 2.28 Å, order 1.13"], "charges_e": ["Mo +0.65"], "dipole_D": 1.23, "symmetry_number": 2}, "Si(OH)(OSiH3)3": {"spin": "singlet", "reacting_bonds": ["H–O 0.96 Å, order 0.93"], "dipole_D": 0.85, "symmetry_number": 1}, "Mo(OSi(OSiH3)3)Cl4": {"spin": "doublet", "reacting_bonds": ["Mo–O 1.76 Å, order 1.16"], "charges_e": ["Mo +0.75"], "dipole_D": 3.29, "symmetry_number": 1}, "HCl": {"spin": "singlet", "reacting_bonds": ["H–Cl 1.28 Å, order 0.99"], "dipole_D": 1.26, "symmetry_number": 1}}, "reaction_enthalpy_at_298_K_kJ_mol": {"ωB97M-V": -56.1, "PW6B95-D3(BJ)": -51.0, "PBE0-D3(BJ)": -44.7, "r²SCAN-D4": -38.7, "range": "17.4 kJ/mol, 37% of their mean size", "signs": "agree"}, "of_which_zero_point_kJ_mol": -7.3, "reaction_entropy_at_298_K_J_mol_K": -65.9, "ωB97M-V_reaction_free_energy_at_1_bar_kJ_mol": {"100 °C": -31.3, "200 °C": -24.6, "300 °C": -18.0, "400 °C": -11.5}, "paths": [{"whole_spin": "doublet", "tries": 224, "path": "The lowest found. A lower one may exist.", "stages": [{"saddle_between": "the reactants' complex and the products' complex, by descents on the potential, whose saddle is like this one", "imaginary_mode_cm-1": "973i", "enthalpy_over_the_free_reactants_at_298_K_kJ_mol": {"ωB97M-V": -5.2, "PW6B95-D3(BJ)": -10.1, "PBE0-D3(BJ)": -9.6, "r²SCAN-D4": -10.7, "range": "5.5 kJ/mol, 62% of their mean size", "signs": "agree"}, "of_which_zero_point_kJ_mol": -7.8, "entropy_at_298_K_J_mol_K": -220.6, "parting": ["Mo–Cl 2.62 Å, order 0.59", "H–O 1.28 Å, order 0.30"], "forming": ["Mo–O 1.97 Å, order 0.66", "H–Cl 1.48 Å, order 0.59"], "charge_on_the_first_reactants_atoms_e": 0.08, "spin_on_them": 0.99, "structure_Å": "Mo 0.00 0.00 0.00; Cl 0.83 1.61 1.37; Cl -1.76 1.18 -0.61; Cl 1.16 1.22 -2.01; Cl -0.69 -1.17 1.75; Cl -0.60 -1.76 -1.40; O 1.85 -0.62 -0.26; H 1.94 0.23 -1.22; Si 2.56 -2.13 -0.43; O 4.06 -1.97 0.15; Si 5.51 -1.53 -0.51; H 6.40 -1.11 0.59; H 5.30 -0.40 -1.46; H 6.09 -2.68 -1.24; O 2.63 -2.48 -1.99; Si 1.98 -2.65 -3.49; H 0.91 -3.68 -3.48; H 1.45 -1.35 -3.96; H 3.08 -3.09 -4.38; O 1.74 -3.17 0.46; Si 0.75 -4.49 0.33; H -0.57 -4.17 0.91; H 0.62 -4.88 -1.09; H 1.38 -5.59 1.10"}], "lowest_complexes_found": [{"what": "the reactants' complex", "enthalpy_over_the_free_reactants_at_298_K_kJ_mol": {"ωB97M-V": -72.0, "PW6B95-D3(BJ)": -79.1, "PBE0-D3(BJ)": -70.4, "r²SCAN-D4": -67.2, "range": "11.9 kJ/mol, 16% of their mean size", "signs": "agree"}, "entropy_at_298_K_J_mol_K": -209.1, "parting": ["Mo–Cl 2.30 Å, order 1.09", "H–O 0.97 Å, order 0.90"], "forming": ["Mo–O 2.22 Å, order 0.29", "H–Cl 2.76 Å, order 0.00"], "charge_on_the_first_reactants_atoms_e": -0.05, "spin_on_them": 0.98}]}], "rates": {"°C": [100, 200, 300, 400], "log10_rate_constant_cm3_per_molecule_and_s": {"ωB97M-V": [-17.2, -17.2, -17.1, -17.0], "PW6B95-D3(BJ)": [-16.5, -16.7, -16.7, -16.7], "PBE0-D3(BJ)": [-16.6, -16.7, -16.7, -16.7], "r²SCAN-D4": [-16.5, -16.6, -16.6, -16.6], "range": [0.7, 0.6, 0.5, 0.4]}, "ωB97M-V_log10_chance_per_collision": [-7.5, -7.6, -7.5, -7.5], "ωB97M-V_limited_at_300_°C_by": "a saddle", "ωB97M-V_tunnelling_factor_at_the_highest_saddle": [1.0, 1.0, 1.0, 1.0]}, "run_times": ["search over shapes, conformers and spins, with the learned potential OrbMol-v2, 4 runs (2 to 22 atoms): 10 to 191 s each on 4 vCPUs (AMD EPYC, Intel Xeon).", "ωB97X-D3(BJ) relaxations and vibrations, and single points in four functionals, in PySCF, 2 runs (6 to 18 atoms): 841 to 1,621 s each on 16 vCPUs (AMD EPYC).", "ωB97X-D3(BJ) relaxations and vibrations, and single points in four functionals, in PySCF (22 atoms): 9,273 s on 32 vCPUs (AMD EPYC).", "ωB97X-D3(BJ) relaxations and vibrations, and single points in four functionals, in PySCF (2 atoms): 8 s on 4 vCPUs (AMD EPYC).", "search for a reaction's path, with the learned potential OrbMol-v2, 2 runs (24 atoms): 431 to 432 s each on 16 vCPUs (Intel Xeon).", "ωB97X-D3(BJ) saddle search and vibrations, and single points in four functionals, in PySCF (24 atoms): 12,003 s on 32 vCPUs (AMD EPYC).", "ωB97X-D3(BJ) relaxation of a complex, its vibrations, and single points in four functionals, in PySCF (24 atoms): 11,529 s on 32 vCPUs (AMD EPYC)."]}